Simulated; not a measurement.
{"formula": "Eu3Ir2H12", "space_group": "P-3m1", "property": "orbital make-up of the electronic states", "method": {"name": "r²SCAN, with Löwdin's projections of the states", "program": "our DFT code", "known_error": "In our tests on 61 crystals, our DFT code and VASP agreed within 0.05 eV on a centre and 1 point on a share nine times in ten, but another choice of orbitals often changes a share by 10 to 60% of itself, and typically moves a centre by 0.1 eV, or by 0.3 for an early metal's d and 0.7 for a metal's p."}, "notes": ["Our DFT code projects the states on free atoms' orbitals, made orthogonal by Löwdin's method, and our own script averages over energy, so counts and shares are approximate.", "A shell's centre is the mean energy of the middle 80% of its filled states, over all its element's atoms, and its marks are the means around their 10% and 90% points. Its count includes its share of the bonds, so a formally empty shell has one too.", "Energies are from the valence-band top, and states are counted down to −12 eV, or −17 for Eu 5d. A shell may have gaps between its marks, so its centre is a mean and needn't be a level. Weight in a distant band can pull a mark far out, and the centre too.", "The shares of the highest filled and the lowest empty state are means over any states that are degenerate with them. Those within 0.3 eV can differ, since a flatter band nearby can outweigh that state.", "The rest of the states lies in shells that aren't named, such as most elements' outer s, or in no orbital, as between the atoms. Most metals' empty p shells aren't projected on, so their neighbours' counts and shares take in part of that weight.", "The d shell of Eu is wide enough to take in part of the neighbours' states, so its weight in the filled states can be too high.", "These states are calculated without spin–orbit coupling, which would split Eu 4f and Ir 5d, and could mix or swap the make-up of the band edges.", "The remaining notes are on the crystal's structure and ground state.", "r²SCAN can make the volume of a compound of divalent Eu 5% too small.", "r²SCAN puts europium's filled 4f states too high, so the real gap may be much wider than r²SCAN's.", "The ground state's two gaps alone don't show whether spin–orbit coupling has inverted the bands.", "With spin–orbit coupling a gap in r²SCAN is usually too narrow, unless the bands are inverted, so it needn't be nearer the real one than the gap without.", "r²SCAN can choose the wrong magnetic order, or give one to a crystal that really has none."], "values": {"filled_shells": {"Eu 5d": {"electrons_per_atom": 1.3, "centre_eV": -5.16, "lower_mark_eV": -8.1, "upper_mark_eV": -3.3}, "Eu 4f": {"electrons_per_atom": 6.9, "centre_eV": -0.22, "lower_mark_eV": -0.5, "upper_mark_eV": 0.0}, "Ir 5d": {"electrons_per_atom": 7.9, "centre_eV": -4.54, "lower_mark_eV": -7.5, "upper_mark_eV": -3.5}, "H 1s": {"electrons_per_atom": 1.1, "centre_eV": -5.68, "lower_mark_eV": -8.4, "upper_mark_eV": -3.9}}, "shares_within_0.3_eV_of_the_valence_band_top_percent": {"Eu 4f": 98, "Eu 5d": 1, "Ir 5d": 1}, "shares_within_0.3_eV_of_the_conduction_band_bottom_percent": {"Eu 5d": 50, "Ir 5d": 25, "Eu 4f": 12, "H 1s": 9, "the rest": 4}, "shares_of_the_highest_filled_state_percent": {"Eu 4f": 98, "Ir 5d": 1}, "shares_of_the_lowest_empty_state_percent": {"Eu 5d": 50, "Eu 4f": 20, "Ir 5d": 20, "H 1s": 4, "the rest": 6}, "other_spins_edge_below_the_valence_band_top_eV": 3.34, "other_spins_edge_above_the_conduction_band_bottom_eV": 0.26, "top_and_bottom_have_opposite_spins": false}, "structure": {"cell": {"a": 5.1, "c": 8.442}, "sites": [["Eu", "1a", 0, 0, 0], ["Eu", "2d", "1/3", "2/3", 0.3625], ["Ir", "2d", "1/3", "2/3", 0.7522], ["H", "6i", 0.1771, 0.8229, 0.6387], ["H", "6i", 0.4848, 0.5152, 0.8696]], "relaxed_in": "r²SCAN", "starting_structure": "a guess, made by putting other elements into another crystal's structure, and relaxing or resizing it with learned potentials"}, "ground_state": {"method": "r²SCAN", "program": "our DFT code", "energy_above_hull_meV_per_atom": 0, "magnetic_order": "ferromagnetic"}, "run_times": {"this_property": ["Our DFT code, r²SCAN single point with density of states (17 atoms, 196 k-points, 1,183-point k-mesh for the density of states, spin-polarised): 18 s on 16 vCPUs (AMD EPYC)."]}}